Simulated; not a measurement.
{"material": "P6₃/mmc Lu(10-10) on R-3m RbLaO₂(10-14)", "family": "metals on semiconductors and insulators", "design": {"substrate": "RbLaO2", "film": "Lu", "fit": 1}, "method": "One abrupt interface between two stoichiometric slabs in vacuum, at 0 K, with the film strained to the substrate. Each crystal was relaxed beforehand in r²SCAN+rVV10 in VASP. The learned potential PET-MAD ranked its faces and endings, and with D3 chose the arrangement, and but for a ferromagnet set the film's thinning and inner displacements and each slab's far face, which DFT holds as they are. r²SCAN+rVV10 in our DFT code (PAW, 480 eV, dipole correction) relaxed up to 6 Å on each side of the interface, and the same atoms of each slab alone, for up to three pairs of endings. The values are those of the pair with the highest work of separation less what its two cuts cost in the potential. Band edges are those of the unstrained bulk crystals in HSE06, plus any spin–orbit shift from r²SCAN in VASP, lined up by the atoms' potentials in each slab's middle, and followed to the interface along any field there.", "check_against_measurements": {"summary": "The barriers were compared with published measurements on 249 pairs, whatever face was measured and with a pair's two barriers related by its measured gap, and were 0.45 eV off for electrons and 0.53 for holes (root mean square), with the largest misses on wide gaps. Their differences between two substrates under one metal beat predicting none, though for electrons only narrowly without the gaps of over 5 eV, but those between two metals on one substrate didn't: they were 0.44 eV off against 0.38, though 70% of those measured at 0.2 eV or more had the right sign. The works were compared with those of 62 pairs, mostly from liquid drops on ceramics or glass and then raised by 28% (the median by which the solid metals' calculated surface energies exceed their liquids' measured surface tensions), and were 0.76 J/m² too high on average, most of all on nitrides, SiC and diamond, and their differences were worse than predicting none (1.04 against 0.54 J/m²). The dipole is unchecked. Where two metals' barriers were calculated to differ by 0.65 eV or more, the measured difference was typically a third of that, so a ranking of metals is the calculation's, and may not hold in real contacts. The 25 electron barriers that were calculated at 0.6 eV or less, with 1.5 eV or more for holes, were 0.5 eV too low on average. About a fifth of the library was added after this comparison: most of its magnets, ordered alloys and semimetals, every crystal of over 24 atoms, and those with Pr, Nd or a noble gas. Eleven electron barriers with those metals, seven of them Cr's, were then 0.77 eV off, or 0.43 without Cr on BN, which was 2.2 eV too low. Three more were stopped unfinished.", "properties": {"electron barrier": {"bar": "missed, with an error in a change of substrate of 0.63 eV, against a bar of 0.40 and 1.31 for predicting no change", "least_change_taken_as_resolved": "0.65 eV"}, "hole barrier": {"bar": "missed, with an error in a change of substrate of 0.80 eV, against a bar of 0.40 and 1.71 for predicting no change", "least_change_taken_as_resolved": "0.8 eV"}}, "failed": {"a barrier's change between two metals on one substrate": "an error of 0.44 eV, against a bar of 0.40 and 0.38 for predicting no change", "work of separation": "an error in a change of 1.04 J/m², against a bar of 0.45 and 0.54 for predicting no change"}}, "known_limit": "Against measurements of liquid metals on crystals with a gap, this method's works of separation did worse than predicting no change. They are those of ideal, clean faces, and can be many times the measured ones, above all on diamond, SiC and nitrides. Where our DFT code holds a lanthanide's 4f shell in the core, it uses pslibrary's PAW files with an added f projector. That projector was set by agreement with VASP, so a repeat in VASP isn't wholly independent. Our DFT code often warns that a k-mesh, which is shifted off Γ, lacks the crystal's symmetry. For 107 bulk crystals with that warning, the HSE06 gaps were within 0.1 eV of VASP's. Its effect on the slabs is untested.", "warnings": ["The 4f electrons of Lu are held in the core, as for a trivalent atom.", "Nothing tests whether the two crystals would react, or whether this interface could be grown. Other faces, endings or oxygen contents can give very different values."], "caution": "Some of these results are doubtful; see the notes after them.", "substrate": {"formula": "RbLaO2", "space_group": "R-3m", "lattice_lengths_A": [3.722, 3.722, 19.47], "face": "(10-14)", "cells_in_the_ending": 1, "outer_planes_before_relaxing": "RbLaO, O at 0.5 Å, RbLaO at 2.8 Å", "hse06_gap_eV": 4.75, "spin_orbit_coupling_included": true, "bare_ionisation_energy_eV": 4.5, "bare_electron_affinity_eV": -0.25}, "film": {"formula": "Lu", "space_group": "P6_3/mmc", "lattice_lengths_A": [3.5, 3.5, 5.46], "face": "(10-10)", "cells_in_the_ending": 1, "outer_planes_before_relaxing": "Lu, Lu at 1.0 Å", "bare_work_function_eV": 3.65}, "fit": "6 cells of Lu(10-10) on 4 of RbLaO₂(10-14), with [0001] along [4-40-1], in 115.9 Å² and 160 atoms; the film is strained by +3.6% and −2.4% in the plane and −0.7% along its normal", "values": {"electron_barrier_eV": 0.72, "hole_barrier_eV": 4.03, "work_of_separation_J_per_m2": 0.96, "shortest_distance_across_A": 2.09, "interface_dipole_eV": 3.17}, "standard_errors": {"electron_barrier_eV": 0.06, "hole_barrier_eV": 0.06}, "definitions": {"electron_barrier_eV": "The substrate's conduction edge less the Fermi level.", "hole_barrier_eV": "The Fermi level less the substrate's valence edge.", "work_of_separation_J_per_m2": "The energy to part the interface into two relaxed slabs, with the film still strained.", "shortest_distance_across_A": "The shortest distance between an atom of the substrate and one of the film.", "interface_dipole_eV": "How far joining raises the film's levels against the substrate's, from where a common vacuum level puts them.", "standard_errors": "Rough allowances for tied endings, a field in a slab or charge in r²SCAN's bands. They aren't statistical, and leave out the method's own error."}, "search": ["the learned potential PET-MAD, with D3's dispersion, relaxed 32 placings, and has a work of separation of 0.98 J/m² for this one", "RbLaO₂ ends, before relaxing and in one cell of its face, in RbLaO, O at 0.5 Å, RbLaO at 2.8 Å", "Lu ends, before relaxing and in one cell of its face, in Lu, Lu at 1.0 Å"], "other_endings": [], "bonding": "shortest distance across 2.09 Å (Lu–O, the film's atom first); contacts within 1.17 times their covalent radii and 0.7 Å of both atoms' shortest: Lu–O 3.5 per nm² at 2.09–2.12 Å, Lu–Rb 2.6 per nm² at 3.61–4.09 Å, Lu–La 2.6 per nm² at 3.80–4.11 Å", "structure": {"cell_A": [[7.445, 7.784, 0.0], [-7.445, 7.784, 0.0], [0.0, 0.0, 43.2]], "symbols": "O Rb La O O Rb La O O Rb La O O Rb La O O Rb La O O Rb La O O Rb La O O Rb La O O Rb La O O Rb La O O Rb La O O Rb La O O Rb La O O Rb La O O Rb La O O Rb La O O Rb La O O Rb La O O Rb La O O Rb La O O Rb La O O Rb La O O Rb La O O Rb La O O Rb La O O Rb La O O Rb La O O Rb La O Lu Lu Lu Lu Lu Lu Lu Lu Lu Lu Lu Lu Lu Lu Lu Lu Lu Lu Lu Lu Lu Lu Lu Lu Lu Lu Lu Lu Lu Lu Lu Lu Lu Lu Lu Lu Lu Lu Lu Lu Lu Lu Lu Lu Lu Lu Lu Lu", "substrate_atoms": 112, "positions_from_the_learned_potential_A": [[5.58, 7.28, 7.43], [0.0, 12.69, 7.23], [-0.0, 8.73, 7.55], [-1.86, 10.4, 7.73], [0.0, 9.0, 9.87], [5.59, 6.66, 10.16], [-1.86, 10.63, 10.1], [3.72, 4.4, 10.38], [-1.86, 10.75, 12.59], [0.0, 8.45, 12.83], [0.0, 12.34, 12.83], [5.58, 6.14, 13.06], [-0.0, 12.53, 15.28], [-1.86, 10.23, 15.51], [5.58, 6.34, 15.51], [-3.72, 7.92, 15.75], [5.58, 6.53, 17.96], [0.0, 12.01, 18.2], [0.0, 8.12, 18.2], [-1.86, 9.7, 18.44], [0.03, 8.32, 20.68], [5.62, 5.99, 20.95], [-1.86, 9.94, 20.92], [-3.8, 11.47, 21.18], [-1.85, 10.27, 23.23], [-3.75, 7.8, 23.72], [3.7, 3.94, 23.65], [-1.92, 13.38, 24.05], [1.86, 7.28, 7.43], [3.73, 4.9, 7.23], [-3.72, 8.73, 7.55], [1.86, 2.61, 7.73], [-3.72, 9.0, 9.87], [1.86, 6.66, 10.16], [1.86, 2.84, 10.1], [0.0, 4.4, 10.38], [1.86, 2.97, 12.59], [-3.72, 8.45, 12.83], [3.72, 4.56, 12.83], [1.86, 6.14, 13.06], [3.72, 4.75, 15.28], [1.86, 2.44, 15.51], [1.86, 6.34, 15.51], [0.0, 0.14, 15.75], [1.86, 6.53, 17.96], [3.72, 4.22, 18.2], [-3.72, 8.12, 18.2], [-5.58, 9.7, 18.44], [-3.75, 8.32, 20.7], [1.88, 6.0, 20.82], [1.87, 2.1, 20.8], [0.08, 3.72, 21.08], [1.76, 2.35, 23.97], [-7.36, 7.79, 23.6], [0.03, 4.0, 23.46], [1.9, 5.42, 23.54], [-5.58, 7.28, 7.43], [-3.72, 4.9, 7.23], [3.72, 8.73, 7.55], [1.86, 10.4, 7.73], [3.72, 9.0, 9.87], [-5.58, 6.66, 10.16], [1.86, 10.63, 10.1], [0.0, 12.18, 10.38], [1.86, 10.75, 12.59], [3.72, 8.45, 12.83], [-3.72, 4.56, 12.83], [-5.58, 6.14, 13.06], [-3.72, 4.75, 15.28], [1.86, 10.23, 15.51], [-5.58, 6.34, 15.51], [0.0, 7.92, 15.75], [-5.58, 6.53, 17.96], [-3.72, 4.22, 18.2], [3.72, 8.12, 18.2], [1.86, 9.7, 18.44], [3.69, 8.32, 20.66], [-5.59, 5.95, 20.83], [1.85, 9.9, 20.84], [0.06, 11.45, 21.25], [1.95, 9.96, 23.92], [-0.1, 7.84, 23.63], [0.03, 11.71, 23.74], [1.86, 13.06, 23.41], [-1.86, 7.28, 7.43], [0.0, 4.9, 7.23], [-0.0, 0.94, 7.55], [-1.86, 2.61, 7.73], [0.0, 1.22, 9.87], [-1.86, 6.66, 10.16], [-1.86, 2.84, 10.1], [-3.72, 4.4, 10.38], [-1.86, 2.97, 12.59], [-0.0, 0.66, 12.83], [-0.0, 4.56, 12.83], [-1.86, 6.14, 13.06], [-0.0, 4.75, 15.28], [-1.86, 2.44, 15.51], [-1.86, 6.34, 15.51], [3.72, 7.92, 15.75], [-1.86, 6.53, 17.96], [0.0, 4.22, 18.2], [-0.0, 0.33, 18.2], [5.58, 9.7, 18.44], [0.04, 0.53, 20.67], [-1.89, 6.05, 20.89], [-1.87, 2.13, 20.87], [3.67, 11.45, 21.13], [-1.83, 2.47, 23.15], [3.72, 7.77, 23.41], [-3.72, 3.93, 23.62], [-1.81, 5.46, 24.09], [1.86, 13.62, 35.97], [-1.24, 12.97, 35.01], [3.1, 12.32, 33.13], [-0.01, 11.67, 32.17], [1.83, 13.6, 30.08], [-1.41, 13.18, 29.4], [3.12, 12.3, 27.4], [-0.04, 11.63, 27.31], [-1.86, 9.73, 35.97], [-4.96, 9.08, 35.01], [-0.63, 8.43, 33.13], [-3.73, 7.78, 32.17], [-1.85, 9.74, 30.03], [-5.14, 9.21, 29.4], [-0.49, 8.36, 27.41], [-3.66, 7.84, 27.2], [4.34, 11.03, 35.97], [1.24, 10.38, 35.01], [5.58, 9.73, 33.13], [2.47, 9.08, 32.17], [-3.01, 3.18, 30.13], [1.44, 10.18, 29.39], [-1.89, 1.97, 26.98], [2.23, 9.46, 25.99], [0.62, 7.14, 35.97], [-2.48, 6.49, 35.01], [1.86, 5.84, 33.13], [-1.25, 5.19, 32.17], [0.69, 7.04, 30.13], [-2.35, 6.33, 29.4], [1.87, 5.8, 26.79], [-1.5, 5.4, 26.17], [6.82, 8.44, 35.97], [3.72, 7.78, 35.01], [0.62, 14.92, 33.13], [4.95, 6.48, 32.17], [6.71, 8.52, 30.14], [3.69, 7.77, 28.88], [0.56, 14.97, 27.42], [5.24, 6.16, 26.07], [3.1, 4.54, 35.97], [-0.0, 3.89, 35.01], [-3.11, 11.03, 33.13], [1.23, 2.59, 32.17], [3.01, 4.6, 30.12], [0.02, 3.89, 28.94], [-3.19, 11.09, 27.41], [1.48, 2.36, 26.09]], "relaxed_positions_A": [[5.58, 7.28, 7.43], [0.0, 12.69, 7.23], [-0.0, 8.73, 7.55], [-1.86, 10.4, 7.73], [0.0, 9.0, 9.87], [5.59, 6.66, 10.16], [-1.86, 10.63, 10.1], [3.72, 4.4, 10.38], [-1.86, 10.75, 12.59], [0.0, 8.45, 12.83], [0.0, 12.34, 12.83], [5.58, 6.14, 13.06], [0.0, 12.53, 15.28], [-1.86, 10.23, 15.51], [5.58, 6.34, 15.51], [-3.72, 7.92, 15.75], [5.58, 6.53, 17.96], [0.0, 12.01, 18.2], [0.0, 8.12, 18.2], [-1.86, 9.7, 18.44], [0.03, 8.32, 20.66], [5.62, 6.0, 20.97], [-1.86, 9.93, 20.93], [-3.77, 11.42, 21.17], [-1.84, 10.26, 23.21], [-3.8, 7.77, 23.79], [3.71, 3.89, 23.72], [-1.94, 13.33, 24.23], [1.86, 7.28, 7.43], [3.73, 4.9, 7.23], [-3.72, 8.73, 7.55], [1.86, 2.61, 7.73], [-3.72, 9.0, 9.87], [1.86, 6.66, 10.16], [1.86, 2.84, 10.1], [0.0, 4.4, 10.38], [1.86, 2.97, 12.59], [-3.72, 8.45, 12.83], [3.72, 4.56, 12.83], [1.86, 6.14, 13.06], [3.72, 4.75, 15.28], [1.86, 2.44, 15.51], [1.86, 6.34, 15.51], [0.0, 0.14, 15.75], [1.86, 6.53, 17.96], [3.72, 4.22, 18.2], [-3.72, 8.12, 18.2], [-5.58, 9.7, 18.44], [-3.76, 8.31, 20.67], [1.89, 5.97, 20.77], [1.88, 2.09, 20.8], [0.04, 3.7, 21.08], [1.73, 2.4, 24.16], [-7.39, 7.78, 23.69], [0.05, 3.99, 23.45], [1.94, 5.32, 23.32], [-5.58, 7.28, 7.43], [-3.72, 4.9, 7.23], [3.72, 8.73, 7.55], [1.86, 10.4, 7.73], [3.72, 9.0, 9.87], [-5.58, 6.66, 10.16], [1.86, 10.63, 10.1], [0.0, 12.18, 10.38], [1.86, 10.75, 12.59], [3.72, 8.45, 12.83], [-3.72, 4.56, 12.83], [-5.58, 6.14, 13.06], [-3.72, 4.75, 15.28], [1.86, 10.23, 15.51], [-5.58, 6.34, 15.51], [0.0, 7.92, 15.75], [-5.58, 6.53, 17.96], [-3.72, 4.22, 18.2], [3.72, 8.12, 18.2], [1.86, 9.7, 18.44], [3.69, 8.32, 20.63], [-5.59, 5.94, 20.81], [1.85, 9.9, 20.84], [0.05, 11.44, 21.21], [1.96, 9.98, 24.09], [-0.13, 7.86, 23.72], [0.04, 11.71, 23.74], [1.85, 13.02, 23.34], [-1.86, 7.28, 7.43], [0.0, 4.9, 7.23], [-0.0, 0.94, 7.55], [-1.86, 2.61, 7.73], [0.0, 1.22, 9.87], [-1.86, 6.66, 10.16], [-1.86, 2.84, 10.1], [-3.72, 4.4, 10.38], [-1.86, 2.97, 12.59], [0.0, 0.66, 12.83], [0.0, 4.56, 12.83], [-1.86, 6.14, 13.06], [0.0, 4.75, 15.28], [-1.86, 2.44, 15.51], [-1.86, 6.34, 15.51], [3.72, 7.92, 15.75], [-1.86, 6.53, 17.96], [0.0, 4.22, 18.2], [0.0, 0.33, 18.2], [5.58, 9.7, 18.44], [0.04, 0.54, 20.64], [-1.89, 6.06, 20.92], [-1.87, 2.13, 20.89], [3.68, 11.44, 21.16], [-1.83, 2.46, 23.16], [3.66, 7.71, 23.43], [-3.71, 3.91, 23.67], [-1.79, 5.4, 24.24], [1.86, 13.62, 36.36], [-1.25, 12.97, 35.4], [3.09, 12.32, 33.52], [-0.01, 11.67, 32.56], [1.83, 13.61, 30.44], [-1.43, 13.19, 29.66], [3.12, 12.26, 27.69], [-0.06, 11.61, 27.54], [-1.87, 9.73, 36.36], [-4.97, 9.08, 35.4], [-0.63, 8.43, 33.52], [-3.73, 7.78, 32.56], [-1.85, 9.74, 30.42], [-5.14, 9.23, 29.67], [-0.49, 8.31, 27.73], [-3.71, 7.82, 27.39], [4.34, 11.03, 36.36], [1.24, 10.38, 35.4], [5.58, 9.73, 33.52], [2.47, 9.08, 32.56], [-3.04, 3.2, 30.48], [1.43, 10.18, 29.69], [-1.91, 1.94, 27.28], [2.23, 9.45, 26.12], [0.61, 7.14, 36.36], [-2.49, 6.49, 35.4], [1.85, 5.84, 33.52], [-1.25, 5.19, 32.56], [0.66, 7.06, 30.51], [-2.36, 6.3, 29.65], [1.88, 5.84, 27.23], [-1.49, 5.34, 26.31], [6.82, 8.43, 36.36], [3.72, 7.78, 35.4], [0.61, 14.92, 33.52], [4.95, 6.48, 32.56], [6.74, 8.49, 30.49], [3.69, 7.78, 29.31], [0.54, 15.0, 27.71], [5.22, 6.14, 26.21], [3.1, 4.54, 36.36], [-0.0, 3.89, 35.4], [-3.11, 11.03, 33.52], [1.23, 2.59, 32.56], [3.03, 4.59, 30.5], [0.01, 3.89, 29.3], [-3.25, 11.11, 27.73], [1.44, 2.41, 26.25]], "largest_force_eV_per_A": 0.111}, "notes_on_the_results": {"warnings": ["The slab of RbLaO₂ carries a field, by which its levels are put 0.43 eV lower at the interface than in its middle. The values are less sure for that.", "Relaxation hadn't settled in the joined cell (0.11 eV/Å)."]}, "run_times": ["structure search with the learned potential PET-MAD and D3 (160 atoms): 162 s on 16 vCPUs (Intel Xeon).", "r²SCAN+rVV10 potentials and edges of a bulk crystal in our DFT code (4 atoms): 8 s on 16 vCPUs (AMD EPYC).", "HSE06 band edges of a bulk crystal in our DFT code (4 atoms): 8 s on 16 vCPUs (AMD EPYC).", "r²SCAN+rVV10 relaxation of a slab in our DFT code, 4 runs (48 to 160 atoms): 141 to 6,622 s each on 16 vCPUs (AMD EPYC, Intel Xeon).", "r²SCAN+rVV10 single point of a slab in our DFT code (160 atoms): 1,706 s on 60 vCPUs (AMD EPYC).", "r²SCAN+rVV10 relaxation of a slab in our DFT code (112 atoms): 98 s on 16 vCPUs (AMD EPYC).", "r²SCAN+rVV10 single point of a slab in our DFT code (112 atoms): 131 s on 16 vCPUs (Intel Xeon).", "r²SCAN+rVV10 single point of a slab in our DFT code (48 atoms): 223 s on 16 vCPUs (AMD EPYC)."]}